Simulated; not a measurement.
{"property": "nucleation of a metal on a surface: a small cluster, flat against heaped", "metal": "Cu", "atoms": 4, "substrate": "Si(111), with one CH₃ on each top Si atom", "series": ["Cu clusters on Si(111), with one CH₃ on each top Si atom, by the number of atoms", "Clusters of 4 atoms on Si(111), with one CH₃ on each top Si atom, by the metal", "Clusters of 4 Cu atoms, by the substrate"], "slab": "The slab was cut from the bulk crystal, with 3 bilayers and an H-capped back. The lowest bilayer and its H are held. Its cell has 99 atoms. A cluster on top may be only metastable, and bindings can't be compared between metals here.", "method": "Plane-wave PAW DFT, with a dipole correction, a 2×2 k-mesh and 0.03 eV of Gaussian smearing, from which the energies are extrapolated to none. r²SCAN+rVV10 (cutoff 510 eV) chose the structures. PBEsol (510 eV) and rev-vdW-DF2 (510 eV) relaxed those again wherever they give a value, with no wider search. All are on r²SCAN+rVV10's lattice. HSE06+D3(BJ) (510 eV) gives single points on r²SCAN+rVV10's structures. In the DFT code each final energy had a search for lower electronic states with collinear spins, which doesn't try every magnetic order. There is no spin–orbit, zero-point or thermal term, and no vibrations were calculated. The free atom is in each method's lowest state, which needn't be the real atom's.", "search": "The learned potentials PET-MAD-S v1.6.0 and PET-OMat-S v1.0.0 (with D3) and a third one relaxed 538 random, grown and altered starts, some of them as deep as the lone adatom, and any that split or came within 4.3 Å of its periodic image was dropped. r²SCAN+rVV10 at 450 eV on a 1×1 k-mesh shifted off Γ began to relax 30 of their low structures, and went on with 20, of which 3 had the full settings. A potential also chose some of the relaxations' steps, but every structure here ends on DFT's own forces (at most 0.06 eV/Å, or 0.08 in the other relaxed methods).", "definitions": "A cluster is heaped if an atom sits on top of others, or stands over 1.2 Å above one and clearly further from the slab, so an upright one counts. Any other is called flat, and can be tilted, puckered or even three-dimensional. Either may be a saddle. One under which a bond of the slab has parted counts apart, as reacted. Reactions, alloying and defects weren't searched for. But for their difference, the energies are of the lower of flat and heaped, and a positive binding is a gain.", "known_errors": "This method missed our own marks against measurements. In r²SCAN+rVV10, dimers' binding on metals had a median error of 47% (0.09 eV; always guessing the measured median gives 34%), too strong in 6 of 14, with the right sign in 10 of 11 changes over 0.1 eV. Lone atoms' binding, nearly all on metals, had a median error of 26% (0.53 eV; always guessing the measured median gives 15%), too strong in 21 of 26, with the right sign in 48 of 62 changes over 0.1 eV. Whether the flat cluster of six is the lower gave the observed wetting in 50 of 59 pairs, and wrongly said 'wets' in 9 and 'does not wet' in 0, while guessing that metals alone are wetted gets 50. No nitride, silica or passivated face was among these. A search of twice the effort from another seed, on 25 random pairs of this sort, ended over 0.1 eV lower for 8 of 129 structures and as much higher for 1 (by at most 1.2 eV, or 11% of that one's binding against free atoms). It found 6 forms that the first hadn't, and missed 3. With a denser mesh (and a metal one layer thicker) or a wider sheet, the binding per atom of 12 clusters of four against free atoms moved by at most 0.09 eV (2%). Heaped less flat moved by at most 0.11 eV (10% of its mean size), but for one case whose new search missed the lowest heap, by 2.0 eV.", "doubts": ["Some of these results are doubtful; see the notes after them."], "changes_of_form": ["Of the heaped structures that r²SCAN+rVV10 followed, 8 reacted with the surface. So the one that is given may be barely stable, or a saddle."], "forms_not_found": {"flat": "Of the flat structures that r²SCAN+rVV10 followed, 10 became heaped and 2 reacted with the surface."}, "structures_in_r²SCAN+rVV10": {"surface_cell_ang": [[11.53, 0.0], [-5.77, 9.99]], "heaped": {"shape": "planar", "raised_atoms": 2, "distances_between_neighbours_ang": [2.24, 2.29, 2.32, 2.35, 2.39], "each_atom's_nearest_in_the_slab_ang": ["H 3.05, H 3.22, H 3.31", "H 1.91, H 1.92, C 2.20", "H 2.28", "H 3.56"], "heights_over_the_clean_slab's_highest_atom_but_H_ang": [3.25, 1.89, 2.53, 3.86], "largest_move_of_a_slab_atom_but_H_ang": 0.08, "bader_charge_e": 0.02, "atoms'_Hirshfeld_moments_muB": [0.0, 0.0, 0.0, 0.0], "moment_of_the_cell_muB": 0.0, "highest_filled_and_lowest_empty_level_on_the_mesh_from_the_vacuum_eV": [-4.44, -3.42], "binding_within_the_cluster_lifted_off_and_frozen_eV": 6.77, "binding_of_that_frozen_cluster_to_the_slab_eV": 1.02, "distance_to_its_periodic_image_ang": 7.9, "atoms_from_its_middle_ang": ["Cu -1.60 1.22 0.37", "Cu 0.19 0.55 -0.99", "Cu 1.55 -1.30 -0.35", "Cu -0.13 -0.47 0.98"], "nearest_slab_atoms_ang": ["H -0.36 1.45 -2.59", "H 1.31 0.64 -2.55", "C 0.70 1.50 -2.92", "H 1.62 -2.04 -2.51", "H -0.87 -0.98 -2.47", "H 1.14 2.43 -2.56", "H 3.07 -1.01 -2.50", "C 2.65 -1.93 -2.89", "H -2.55 0.63 -2.47", "H 3.24 -2.77 -2.51", "H -2.77 2.38 -2.50", "H -0.64 -2.72 -2.47"]}, "reacted": {"shape": "three-dimensional", "distances_between_neighbours_ang": [2.48, 2.48, 2.49, 2.55, 2.56, 2.57], "each_atom's_nearest_in_the_slab_ang": ["Si 2.31, Si 2.37, Si 2.38", "Si 2.45, Si 2.46, Si 2.46, Si 2.72, Si 2.74, Si 2.75", "Si 2.29, Si 2.37, Si 2.39", "Si 2.30, Si 2.37, Si 2.38"], "heights_over_the_clean_slab's_highest_atom_but_H_ang": [-1.52, -3.49, -1.48, -1.49], "slab_bonds_parted": {"Si–Si": 3}, "largest_move_of_a_slab_atom_but_H_ang": 2.17, "bader_charge_e": 0.05, "atoms'_Hirshfeld_moments_muB": [0.2, 0.1, 0.2, 0.2], "moment_of_the_cell_muB": 2.0, "highest_filled_and_lowest_empty_level_on_the_mesh_from_the_vacuum_eV": [-3.44, -3.06], "distance_to_its_periodic_image_ang": 9.0, "atoms_from_its_middle_ang": ["Cu 1.29 -0.76 0.47", "Cu -0.02 0.02 -1.50", "Cu 0.02 1.47 0.52", "Cu -1.29 -0.72 0.51"], "nearest_slab_atoms_ang": ["Si 0.02 -0.02 2.26", "Si -0.02 -2.32 -0.73", "Si 2.01 1.17 -0.72", "Si -2.02 1.19 -0.71", "Si 1.91 -3.33 0.16", "Si 1.92 3.35 0.15", "Si -3.87 0.01 0.15", "H -1.47 2.61 2.49", "Si -1.95 1.13 -3.06", "Si 3.87 0.02 0.15", "H -1.51 -2.57 2.50", "Si -1.94 -3.35 0.15", "Si 1.94 1.13 -3.06", "Si -0.01 -2.24 -3.07", "H 2.99 0.04 2.50", "Si -1.96 3.37 0.15", "H 1.01 3.32 2.50", "H -3.38 -0.77 2.49", "H 2.37 -2.55 2.51", "Si 3.83 -2.20 -0.64", "C 2.01 3.37 2.06", "C 1.88 -3.42 2.07", "C -3.92 0.07 2.06", "Si -3.85 -2.21 -0.65", "Si -0.01 4.45 -0.65", "Si -0.01 2.24 -3.83", "Si -1.94 -1.10 -3.83", "C -1.96 -3.47 2.05", "Si 1.92 -1.11 -3.83", "C -2.04 3.44 2.05", "C 3.98 0.07 2.06", "H 0.85 -3.42 2.42", "H 2.56 2.50 2.41", "H -3.43 0.98 2.42"]}}, "states_in_HSE06+D3(BJ)": {"heaped": {"moment_of_the_cell_muB": 0.0, "highest_filled_and_lowest_empty_level_on_the_mesh_from_the_vacuum_eV": [-4.46, -3.2]}, "clean slab": {"band_edges_from_the_vacuum_on_a_3x3_mesh_through_Gamma_eV": [-4.23, -2.56]}}, "lone_adatom": {"binding_against_the_free_atom_eV": {"r²SCAN+rVV10": 2.26, "PBEsol": 2.62, "rev-vdW-DF2": 1.73, "HSE06+D3(BJ)": 1.81}, "in_r²SCAN+rVV10": {"each_atom's_nearest_in_the_slab_ang": ["Si 2.39, Si 2.39, Si 2.39, Si 2.49, Si 2.63, Si 2.63"], "heights_over_the_clean_slab's_highest_atom_but_H_ang": [-3.34], "largest_move_of_a_slab_atom_but_H_ang": 0.08, "bader_charge_e": 0.06, "atoms'_Hirshfeld_moments_muB": [0.0], "moment_of_the_cell_muB": 0.1, "work_function_eV": 2.85}}, "free_atom's_unpaired_electrons": {"r²SCAN+rVV10": 1.0, "PBEsol": 1.0, "rev-vdW-DF2": 1.0, "HSE06+D3(BJ)": 1.0}, "bulk_metal_cohesive_energy_eV": {"r²SCAN+rVV10": 4.14, "PBEsol": 4.08, "rev-vdW-DF2": 3.6}, "clean_slab_in_r²SCAN+rVV10": {"band_edges_from_the_vacuum_on_a_3x3_mesh_through_Gamma_eV": [-3.96, -2.72]}, "other_runs": "Those of the lone adatom, the clean slab and the other references are in this pair's record of two atoms, and each smaller cluster's in its own.", "notes_on_the_results": {"doubts": ["The lone adatom lies 3.3 Å below the slab's highest atom but H, and so in the surface or a hollow of it.", "An atom of the flat cluster of 3 lies 4.6 Å below the slab's highest atom but H, and so in the surface or a hollow of it.", "In r²SCAN+rVV10 the lone adatom has sunk into the surface, while 4 of the 4 atoms of the cluster that the energies use lie over 1.5 Å higher. So its bindings against lone adatoms include the cost of bringing those up, and don't say how atoms bind when they meet on top of the surface.", "The lowest clusters of 2 and 3 lie at another depth than this size's, by over 1.5 Å. So a binding that counts from such a one includes a change of place, and can be large and of either sign.", "With 4 Cu, a heaped structure that was about 1.1 eV lower on the rough settings didn't keep that form as it was relaxed further. So the heaped one that is left lies high, and the energies that would rest on it are left out.", "With 3 and 4 Cu a reacted structure lies lower in r²SCAN+rVV10, so the intact ones that the energies use are only metastable."]}, "run_times": ["relaxations with a learned potential, and not DFT, 4 runs (103 atoms): 1 to 17 s each on one shared H100.", "search for a cluster's structures on the learned potential PET-MAD-S v1.6.0 (103 atoms): 746 s on 8 vCPUs (AMD EPYC).", "search for a cluster's structures on the learned potential PET-OMat-S v1.0.0 (103 atoms): 1,282 s on 8 vCPUs (AMD EPYC).", "r²SCAN+rVV10 points of a first look at a cluster (first steps chosen on PET-MAD-S v1.6.0, corrected to them), in the DFT code, 8 runs (103 atoms): 80 to 140 s each on 8 vCPUs (AMD EPYC, Intel Xeon).", "r²SCAN+rVV10 points of a first look at a cluster (first steps chosen on PET-OMat-S v1.0.0, corrected to them), in the DFT code, 15 runs (103 atoms): 75 to 132 s each on 8 vCPUs (AMD EPYC, Intel Xeon).", "r²SCAN+rVV10 points of a first look at a cluster, in the DFT code, 3 runs (103 atoms): 67 to 79 s each on 8 vCPUs (AMD EPYC).", "r²SCAN+rVV10 points that relax a cluster (first steps chosen on PET-OMat-S v1.0.0, corrected to them), in the DFT code, 12 runs (103 atoms): 38 to 275 s each on 8 vCPUs (AMD EPYC, Intel Xeon).", "r²SCAN+rVV10 points that relax a cluster (first steps chosen on PET-MAD-S v1.6.0, corrected to them), in the DFT code, 4 runs (103 atoms): 100 to 683 s each on 8 vCPUs (AMD EPYC, Intel Xeon).", "r²SCAN+rVV10 points that relax a cluster, in the DFT code (103 atoms): 44 s on 8 vCPUs (AMD EPYC).", "r²SCAN+rVV10 points that relax a cluster, with the search for lower states (first steps chosen on PET-OMat-S v1.0.0, corrected to them), in the DFT code (103 atoms): 214 s on 16 vCPUs (AMD EPYC).", "r²SCAN+rVV10 points that relax a cluster, with the search for lower states (first steps chosen on PET-MAD-S v1.6.0, corrected to them), in the DFT code, 2 runs (103 atoms): 355 to 526 s each on 16 vCPUs (Intel Xeon).", "search for a cluster's structures at the lone adatom's depth, on the learned potential PET-MAD-S v1.6.0, 2 runs (103 atoms): 217 to 269 s each on 16 vCPUs (AMD EPYC).", "search for a cluster's structures at the lone adatom's depth, on the learned potential PET-OMat-S v1.0.0, 2 runs (103 atoms): 157 to 222 s each on 16 vCPUs (AMD EPYC, Intel Xeon).", "r²SCAN+rVV10 points of a first look at a cluster (first steps chosen on PET-OMat-S v1.0.0, corrected to them), in the DFT code, 4 runs (103 atoms): 17 to 22 s each on one H100.", "r²SCAN+rVV10 points that relax a cluster (first steps chosen on PET-OMat-S v1.0.0, corrected to them), in the DFT code, 3 runs (103 atoms): 18 to 74 s each on one H100.", "PBEsol points that relax a cluster, with the search for lower states (first steps chosen on PET-MAD-S v1.6.0, corrected to them), in the DFT code (103 atoms): 131 s on 16 vCPUs (AMD EPYC).", "rev-vdW-DF2 points that relax a cluster, with the search for lower states (first steps chosen on PET-MAD-S v1.6.0, corrected to them), in the DFT code (103 atoms): 130 s on 16 vCPUs (AMD EPYC).", "HSE06+D3(BJ) single point of a cluster on its slab, with the search for lower states, in the DFT code (103 atoms): 43 s on one H200.", "r²SCAN+rVV10 single points of a cluster lifted off its slab, with the search for lower states, in the DFT code (4 atoms): 98 s on 8 vCPUs (Intel Xeon).", "r²SCAN+rVV10 points that relax a cluster, with the search for lower states, in the DFT code (103 atoms): 37 s on one H100."]}